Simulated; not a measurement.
{"subject": "Diffusion of W in place of Ta, with one Ta vacancy, along the (11-21) twin boundary of TaN (WC type)", "series": ["Vacancies, alone or with a guest, diffusing along the (11-21) twin boundary of TaN (WC type), in which the moving element changes", "Diffusion of W in place of Ta, with one Ta vacancy, along grain boundaries of TaN (WC type), in which the boundary changes"], "method": "Plane-wave PAW r²SCAN, at a cutoff of 510 eV, with no spin–orbit coupling, zero-point energy, tunnelling or entropy. The periodic cell has 176 sites and one defect, 8.2 Å from its images. Its size is fixed, as are the atoms at its second boundary, 14.7 Å away. The perfect crystal's cell has 128 sites, and meshes that are about as dense. A learned potential proposed the defect's forms and the hops between them, some of several atoms at once, within about 4.5 Å of the boundary. An optimiser of ours then relaxed on r²SCAN's forces the forms that might be lowest, and the forms and saddles of the lowest routes, aiming at 0.03 eV/Å, on 6 k-points and with a Gaussian smearing of 0.25 eV. Those runs had no spin. It passed by those of the host's hops that the potential, corrected by the case's DFT results, put about 0.3 eV or more under their route's top. Hops in which atoms pass from site to site in a ring round the cell were left out. Each relaxed hop was traced from end to end, in steps that move no atom by more than about 1 Å, so a short one may have no points but its ends and its top. No frequencies were calculated. Each energy is a single point on 31 k-points, with a search for lower electronic states, extrapolated from a smearing of 0.15 eV. There the program solves a few k-points and interpolates to the rest, and the search's trials take a coarser mesh. The other methods are such single points on r²SCAN's deciding structures, on 31 k-points, scaled to their own volume of TaN: PBEsol (480 eV, lengths × 0.9954) and RPBE (480 eV, lengths × 1.0098). Lengths, charges and moments are r²SCAN's. A route is a chain of hops that carries W on without end, at least partly along the named direction, and its migration barrier is its highest point over that defect's lowest form. A guest and its vacancy or extra atom travel together, within about half the cell's width, so routes on which they part are left out. Of the host's atoms only Ta was sent from site to site, so forms and routes with antisites weren't sought, though any that turned up count. They could raise or lower the barrier. Each migration barrier counts from the lowest state in its own cell, so where the boundary binds the mover it can have a higher one than the crystal and still carry more.", "known_errors": "In random cases without a gap, a second search, twice as hard and on another potential, changed the easiest direction's value by 0.03 eV on average (2% of the mean value), and by over 0.1 eV in 4 of 32, and the other direction's by 0.02 eV on average (1% of the mean value), and by over 0.1 eV in 3 of 32. In tests, mostly of metals' grain boundaries, a new search in a cell of about twice the area changed the easiest direction's value by 0.15 eV on average (8% of the mean value), and by over 0.1 eV in 7 of 12, and the other direction's by 0.13 eV on average (6% of the mean value), and by over 0.1 eV in 3 of 11. One ordered boundary or interface at 0 K isn't a real one, which is more disordered and has many routes.", "lab_check": "Too few measurements could be compared to pass or fail our migration barriers in conducting compounds. The mean error of r²SCAN was 1.56 eV for 3 loosely measured activation energies of guests in films of TiN (205% of their size, with all of ours too high). Such measurements disagree widely, and a film may have open gaps between its grains.", "clean_boundary": {"method": "r²SCAN", "crystal": "WC type", "disorientation_deg": 78.97, "energy_J_m2": 2.446, "excess_volume_A": 0.28, "roomiest_hole_radius_A": 1.85, "roomiest_hole_radius_in_the_bulk_A": 1.84, "repeat_in_coincidence_cells": 1, "found_by": "A search of 649 trials on interatomic potentials, ranked by the learned PET-MAD, varied the grains' slide, the boundary's number of atoms and its repeat, at the crystal's composition. r²SCAN relaxed the lowest candidates, and this is the lowest of those that ended soundly, or the simplest that ties with it."}, "doubts": ["Some of these results are doubtful; see the notes after them."], "in_the_perfect_crystal": [{"defect": "W in place of Ta, with one Ta vacancy", "searched": {"PET-MAD": {"starts": 41, "forms": 15, "paths": 63}, "r²SCAN": {"forms": 12, "paths": 3, "further_tops_looked_at": 2}}, "forms": [{"form": "A", "W": {"neighbours_A": {"N": [2.13, 2.2, 2.2, 2.21, 2.22, 2.22]}, "next_atom_beyond_those_A": 2.88, "Voronoi_volume_A3": 10.4, "from_the_nearest_Ta_site_A": 0.01, "Bader_charge_e": 1.34, "moment_muB": -0.0}, "emptiest_Ta_site_before_it_was_emptied": {"neighbours_A": {"N": [2.23, 2.23, 2.23, 2.23, 2.23, 2.23]}, "next_atom_beyond_those_A": 2.88, "Voronoi_volume_A3": 10.8}, "nearest_atom_to_that_site_now_A": 2.32, "W_to_that_A": 4.12, "over_the_lowest_form_eV": {"r²SCAN": 0.0}}, {"form": "B", "W": {"neighbours_A": {"N": [2.21, 2.21, 2.21, 2.21, 2.21, 2.23]}, "next_atom_beyond_those_A": 2.88, "Voronoi_volume_A3": 10.6, "from_the_nearest_Ta_site_A": 0.0, "Bader_charge_e": 1.28, "moment_muB": -0.01}, "emptiest_Ta_site_before_it_was_emptied": {"neighbours_A": {"N": [2.23, 2.23, 2.23, 2.23, 2.23, 2.23]}, "next_atom_beyond_those_A": 2.88, "Voronoi_volume_A3": 10.8}, "nearest_atom_to_that_site_now_A": 2.33, "W_to_that_A": 5.85, "over_the_lowest_form_eV": {"r²SCAN": 0.07}}, {"form": "C", "W": {"neighbours_A": {"N": [2.18, 2.18, 2.18, 2.25, 2.25, 2.25]}, "next_atom_beyond_those_A": 2.93, "Voronoi_volume_A3": 10.7, "from_the_nearest_Ta_site_A": 0.08, "Bader_charge_e": 1.41, "moment_muB": -0.01}, "emptiest_Ta_site_before_it_was_emptied": {"neighbours_A": {"N": [2.23, 2.23, 2.23, 2.23, 2.23, 2.23]}, "next_atom_beyond_those_A": 2.88, "Voronoi_volume_A3": 10.8}, "nearest_atom_to_that_site_now_A": 2.31, "W_to_that_A": 2.8, "over_the_lowest_form_eV": {"r²SCAN": 0.08}}, {"form": "D", "W": {"neighbours_A": {"N": [2.2, 2.2, 2.2, 2.2, 2.2, 2.2]}, "next_atom_beyond_those_A": 2.88, "Voronoi_volume_A3": 10.5, "from_the_nearest_Ta_site_A": 0.0, "Bader_charge_e": 1.31, "moment_muB": -0.0}, "emptiest_Ta_site_before_it_was_emptied": {"neighbours_A": {"N": [2.23, 2.23, 2.23, 2.23, 2.23, 2.23]}, "next_atom_beyond_those_A": 2.88, "Voronoi_volume_A3": 10.8}, "nearest_atom_to_that_site_now_A": 2.32, "W_to_that_A": 5.87, "over_the_lowest_form_eV": {"r²SCAN": 0.09}}, {"form": "E", "W": {"neighbours_A": {"N": [1.93, 1.93, 1.94]}, "next_atom_beyond_those_A": 3.25, "Voronoi_volume_A3": 14.7, "from_the_nearest_Ta_site_A": 1.44, "Bader_charge_e": 1.33}, "emptiest_Ta_site_before_it_was_emptied": {"neighbours_A": {"N": [2.23, 2.23, 2.23, 2.23, 2.23, 2.23]}, "next_atom_beyond_those_A": 2.88, "Voronoi_volume_A3": 10.8}, "nearest_atom_to_that_site_now_A": 1.44, "W_to_that_A": 1.44, "over_the_lowest_form_eV": {"r²SCAN": 1.31}}], "main_hops": [{"hop": 1, "between_forms": ["C", "E"], "atoms_that_move_A": [["W", 1.36]], "W_at_the_top": {"neighbours_A": {"N": [2.01, 2.01, 2.01]}, "next_atom_beyond_those_A": 2.88, "Voronoi_volume_A3": 13.4, "Bader_charge_e": 1.43}, "top_over_its_two_ends_eV": {"r²SCAN": [2.12, 0.89]}, "top_over_the_lowest_form_eV": {"r²SCAN": 2.19}}, {"hop": 2, "between_forms": ["C", "A"], "atoms_that_move_A": [["Ta", 2.86]], "Ta_at_the_top": {"neighbours_A": {"N": [1.96, 1.98]}, "next_atom_beyond_those_A": 2.51, "Voronoi_volume_A3": 12.8, "Bader_charge_e": 1.89, "moment_muB": -0.2}, "top_over_its_two_ends_eV": {"r²SCAN": [3.82, 3.9]}, "top_over_the_lowest_form_eV": {"r²SCAN": 3.9}}], "lowest_route_in_any_direction": {"hops_in_a_repeat": 8, "repeat_A": 2.88, "highest_hop": 2, "migration_barrier_eV": {"r²SCAN": 3.9, "PBEsol": 3.89, "RPBE": 3.66}}}], "at_the_boundary": [{"defect": "W in place of Ta, with one Ta vacancy", "searched": {"PET-MAD": {"starts": 89, "forms": 63, "paths": 233}, "r²SCAN": {"forms": 24, "paths": 8, "further_tops_looked_at": 7}}, "forms": [{"form": "A", "W": {"height_A": 2.06, "neighbours_A": {"N": [2.11, 2.15, 2.21, 2.24, 2.24, 2.33]}, "next_atom_beyond_those_A": 2.87, "Voronoi_volume_A3": 10.6, "from_the_nearest_Ta_site_A": 0.03, "Bader_charge_e": 1.31, "moment_muB": 0.0}, "emptiest_Ta_site_before_it_was_emptied": {"height_A": 2.08, "neighbours_A": {"N": [2.17, 2.23, 2.23, 2.24, 2.25, 2.4]}, "next_atom_beyond_those_A": 2.86, "Voronoi_volume_A3": 11.1}, "nearest_atom_to_that_site_now_A": 2.32, "W_to_that_A": 4.11, "over_the_lowest_form_eV": {"r²SCAN": 0.0}}, {"form": "B", "W": {"height_A": 0.86, "neighbours_A": {"N": [2.08, 2.11, 2.16, 2.31, 2.41]}, "next_atom_beyond_those_A": 2.68, "Voronoi_volume_A3": 11.4, "from_the_nearest_Ta_site_A": 0.04, "Bader_charge_e": 1.19, "moment_muB": 0.01}, "emptiest_Ta_site_before_it_was_emptied": {"height_A": 2.08, "neighbours_A": {"N": [2.17, 2.23, 2.23, 2.24, 2.25, 2.4]}, "next_atom_beyond_those_A": 2.86, "Voronoi_volume_A3": 11.1}, "nearest_atom_to_that_site_now_A": 2.3, "W_to_that_A": 4.06, "over_the_lowest_form_eV": {"r²SCAN": 0.06}}, {"form": "C", "W": {"height_A": 0.9, "neighbours_A": {"N": [2.06, 2.09, 2.1, 2.17]}, "next_atom_beyond_those_A": 2.43, "Voronoi_volume_A3": 11.0, "from_the_nearest_Ta_site_A": 0.1, "Bader_charge_e": 1.32, "moment_muB": 0.02}, "emptiest_Ta_site_before_it_was_emptied": {"height_A": 0.83, "neighbours_A": {"N": [2.11, 2.2, 2.21, 2.23, 2.39]}, "next_atom_beyond_those_A": 2.73, "Voronoi_volume_A3": 11.6}, "nearest_atom_to_that_site_now_A": 2.24, "W_to_that_A": 4.04, "over_the_lowest_form_eV": {"r²SCAN": 0.19}}, {"form": "D", "W": {"height_A": 0.86, "neighbours_A": {"N": [2.02, 2.17, 2.19, 2.24, 2.37]}, "next_atom_beyond_those_A": 2.69, "Voronoi_volume_A3": 11.2, "from_the_nearest_Ta_site_A": 0.05, "Bader_charge_e": 1.26, "moment_muB": 0.0}, "emptiest_Ta_site_before_it_was_emptied": {"height_A": 0.83, "neighbours_A": {"N": [2.11, 2.2, 2.21, 2.23, 2.39]}, "next_atom_beyond_those_A": 2.73, "Voronoi_volume_A3": 11.6}, "nearest_atom_to_that_site_now_A": 2.25, "W_to_that_A": 3.41, "over_the_lowest_form_eV": {"r²SCAN": 0.28}}, {"form": "E", "W": {"height_A": 0.86, "neighbours_A": {"N": [2.11, 2.17, 2.22, 2.24, 2.31]}, "next_atom_beyond_those_A": 2.65, "Voronoi_volume_A3": 11.4, "from_the_nearest_Ta_site_A": 0.08, "Bader_charge_e": 1.18, "moment_muB": 0.1}, "emptiest_Ta_site_before_it_was_emptied": {"height_A": 0.83, "neighbours_A": {"N": [2.11, 2.2, 2.21, 2.23, 2.39]}, "next_atom_beyond_those_A": 2.73, "Voronoi_volume_A3": 11.6}, "nearest_atom_to_that_site_now_A": 2.26, "W_to_that_A": 3.64, "over_the_lowest_form_eV": {"r²SCAN": 0.28}}, {"form": "F", "W": {"height_A": 0.86, "neighbours_A": {"N": [2.07, 2.16, 2.19, 2.21, 2.37]}, "next_atom_beyond_those_A": 2.71, "Voronoi_volume_A3": 11.3, "from_the_nearest_Ta_site_A": 0.04, "Bader_charge_e": 1.22, "moment_muB": -0.01}, "emptiest_Ta_site_before_it_was_emptied": {"height_A": 0.83, "neighbours_A": {"N": [2.11, 2.2, 2.21, 2.23, 2.39]}, "next_atom_beyond_those_A": 2.73, "Voronoi_volume_A3": 11.6}, "nearest_atom_to_that_site_now_A": 2.24, "W_to_that_A": 3.69, "over_the_lowest_form_eV": {"r²SCAN": 0.33}}], "main_hops": [{"hop": 1, "between_forms": ["E", "F"], "atoms_that_move_A": [["W", 3.67]], "W_at_the_top": {"height_A": 0.36, "neighbours_A": {"N": [1.9, 1.92, 2.07]}, "next_atom_beyond_those_A": 2.68, "Voronoi_volume_A3": 14.0, "Bader_charge_e": 1.1, "moment_muB": 0.47}, "top_over_its_two_ends_eV": {"r²SCAN": [1.84, 1.79]}, "top_over_the_lowest_form_eV": {"r²SCAN": 2.12}}, {"hop": 2, "between_forms": ["D", "one that isn't listed"], "atoms_that_move_A": [["Ta", 3.62]], "Ta_at_the_top": {"height_A": 0.44, "neighbours_A": {"N": [1.93, 1.99, 2.15]}, "next_atom_beyond_those_A": 2.71, "Voronoi_volume_A3": 14.1, "Bader_charge_e": 1.47, "moment_muB": -0.0}, "top_over_the_lowest_form_eV": {"r²SCAN": 2.13}}, {"hop": 3, "between_forms": ["F", "one that isn't listed"], "atoms_that_move_A": [["Ta", 2.52]], "Ta_at_the_top": {"height_A": 0.03, "neighbours_A": {"N": [2.12, 2.14, 2.24]}, "next_atom_beyond_those_A": 2.62, "Voronoi_volume_A3": 13.5, "Bader_charge_e": 1.88, "moment_muB": -0.01}, "top_over_the_lowest_form_eV": {"r²SCAN": 2.18}}, {"hop": 4, "between_forms": ["C", "D"], "atoms_that_move_A": [["Ta", 3.59]], "Ta_at_the_top": {"height_A": 0.46, "neighbours_A": {"N": [1.93, 1.97, 2.17]}, "next_atom_beyond_those_A": 2.71, "Voronoi_volume_A3": 14.1, "Bader_charge_e": 1.48, "moment_muB": -0.0}, "top_over_its_two_ends_eV": {"r²SCAN": [2.0, 1.92]}, "top_over_the_lowest_form_eV": {"r²SCAN": 2.19}}, {"hop": 5, "between_forms": ["D", "D"], "atoms_that_move_A": [["W", 3.46]], "W_at_the_top": {"height_A": 0.11, "neighbours_A": {"N": [1.91, 1.92, 1.94]}, "next_atom_beyond_those_A": 2.67, "Voronoi_volume_A3": 13.4, "Bader_charge_e": 1.46, "moment_muB": 0.46}, "top_over_its_two_ends_eV": {"r²SCAN": [2.66, 2.66]}, "top_over_the_lowest_form_eV": {"r²SCAN": 2.93}}], "lowest_route_along_[1-100]": {"hops_in_a_repeat": 6, "repeat_A": {"[1-100]": 2.54, "[11-2-6]": 3.24}, "highest_hop": 5, "migration_barrier_eV": {"r²SCAN": 2.93, "PBEsol": 2.72, "RPBE": 2.45}}, "lowest_route_along_[11-2-6]": {"hops_in_a_repeat": 10, "repeat_A": {"[1-100]": 0.0, "[11-2-6]": 6.47}, "highest_hop": 4, "migration_barrier_eV": {"r²SCAN": 2.19, "PBEsol": 2.29, "RPBE": 2.08}}}], "result": {"in the perfect crystal": {"migration_barrier_eV": {"r²SCAN": 3.9, "PBEsol": 3.89, "RPBE": 3.66}}, "along [1-100]": {"migration_barrier_eV": {"r²SCAN": 2.93, "PBEsol": 2.72, "RPBE": 2.45}}, "along [11-2-6]": {"migration_barrier_eV": {"r²SCAN": 2.19, "PBEsol": 2.29, "RPBE": 2.08}}, "segregation_energy_eV_negative_if_bound": {"r²SCAN": -1.1, "PBEsol": -1.09, "RPBE": -0.99}, "easiest_top_over_the_lowest_state_in_the_perfect_crystal_eV": {"r²SCAN": 1.09, "PBEsol": 1.2, "RPBE": 1.09}, "easiest_direction_less_the_perfect_crystal_eV": {"r²SCAN": -1.71, "PBEsol": -1.6, "RPBE": -1.58}, "agreement": "The methods agree on the sign. In r²SCAN, PBEsol and RPBE the migration barrier is lower along the boundary. They span 0.13 eV, or 8% of the largest.", "with_the_segregation_energy_counted": {"about": "That difference plus the segregation energy is the change in the activation energy of the flux that this defect carries, while it's dilute and in equilibrium with the perfect crystal. A strongly bound one soon fills its sites, and then gains less. Another defect may carry more.", "easiest_direction_less_the_perfect_crystal_eV": {"r²SCAN": -2.81, "PBEsol": -2.69, "RPBE": -2.57}, "agreement": "The methods agree on the sign. In r²SCAN, PBEsol and RPBE that flux has a lower activation energy along the boundary. They span 0.24 eV, or 9% of the largest."}, "log10_rates": {"about": "The common logarithm of (kT/h) exp(−E/kT), per second, with that migration barrier as E. The prefactor is assumed, and entropies and correlation are left out, so it may be off by a few powers of ten. It's for a defect that is already there.", "at_100_C": {"easiest direction": {"r²SCAN": -16.7, "PBEsol": -18.0, "RPBE": -15.2, "spread": 2.8}, "perfect crystal": {"r²SCAN": -39.8, "PBEsol": -39.6, "RPBE": -36.5, "spread": 3.3}}, "at_400_C": {"easiest direction": {"r²SCAN": -3.2, "PBEsol": -4.0, "RPBE": -2.4, "spread": 1.6}, "perfect crystal": {"r²SCAN": -16.1, "PBEsol": -16.0, "RPBE": -14.3, "spread": 1.8}}}}, "structures": {"of": "W in place of Ta, with one Ta vacancy, at the boundary, relaxed in r²SCAN", "cell_A": [[5.0862, 6.4738, 0.0], [-5.0862, 6.4738, 0.0], [0.0, 0.0, 29.3503]], "boundary_at_z_A": 14.68, "symbols": "N N N N N N N N N N N N Ta Ta Ta Ta Ta Ta Ta Ta N N N N N N N N N N N N N N N N N N N N N N N N N N N N N N N N N N N N N N N N N N N N N N N N N N N N N N N N N N N N N N N N N N N N N N N N N N N N Ta Ta Ta Ta Ta Ta Ta Ta Ta Ta Ta Ta Ta Ta Ta Ta Ta Ta Ta Ta Ta Ta Ta Ta Ta Ta Ta Ta Ta Ta Ta Ta Ta Ta Ta Ta Ta Ta Ta Ta Ta Ta Ta Ta Ta Ta Ta Ta Ta Ta Ta Ta Ta Ta Ta Ta Ta Ta Ta Ta Ta Ta Ta Ta Ta Ta Ta Ta Ta Ta Ta Ta Ta Ta Ta Ta Ta Ta W", "lowest_form_A": [[0.0, 4.42, 0.0], [-0.19, 1.8, 1.52], [0.19, 1.8, 27.83], [-2.54, 7.65, 0.0], [-2.73, 5.04, 1.52], [-2.36, 5.04, 27.83], [2.54, 7.65, 0.0], [2.36, 5.04, 1.52], [2.73, 5.04, 27.83], [-0.0, 10.89, 0.0], [-0.19, 8.28, 1.52], [0.19, 8.28, 27.83], [1.46, 3.14, 0.83], [-1.46, 3.14, 28.52], [-1.08, 6.38, 0.83], [-4.0, 6.38, 28.52], [4.0, 6.38, 0.83], [1.08, 6.38, 28.52], [1.46, 9.62, 0.83], [-1.46, 9.62, 28.52], [-0.19, 5.75, 2.75], [-0.18, 3.18, 4.08], [-0.18, 0.6, 5.38], [-0.18, 4.51, 6.7], [-0.18, 1.93, 8.01], [-0.18, 5.83, 9.33], [-0.18, 3.28, 10.64], [-0.21, 0.72, 11.94], [-0.33, 4.63, 13.18], [0.02, 2.16, 14.62], [0.2, 4.7, 16.17], [0.19, 0.76, 17.39], [0.18, 3.32, 18.72], [0.18, 5.88, 20.03], [0.18, 1.97, 21.34], [0.18, 4.54, 22.66], [0.18, 0.63, 23.97], [0.18, 3.2, 25.28], [0.19, 5.76, 26.6], [-2.73, 8.99, 2.75], [-2.72, 6.42, 4.08], [-2.72, 3.84, 5.39], [-2.72, 7.74, 6.69], [-2.72, 5.16, 8.01], [-2.74, 9.08, 9.32], [-2.75, 6.5, 10.62], [-2.75, 3.91, 11.93], [-2.74, 7.88, 13.2], [-2.56, 5.33, 14.67], [-2.37, 7.96, 16.19], [-2.36, 3.99, 17.4], [-2.36, 6.56, 18.72], [-2.37, 9.12, 20.04], [-2.37, 5.21, 21.34], [-2.37, 7.78, 22.66], [-2.37, 3.87, 23.97], [-2.36, 6.43, 25.28], [-2.36, 9.0, 26.6], [2.36, 8.99, 2.75], [2.36, 6.42, 4.08], [2.36, 3.84, 5.38], [2.37, 7.74, 6.69], [2.36, 5.16, 8.0], [2.36, 9.06, 9.33], [2.41, 6.51, 10.53], [2.38, 3.87, 11.89], [2.39, 7.97, 13.21], [2.65, 5.29, 14.86], [2.74, 7.94, 16.17], [2.73, 3.99, 17.42], [2.73, 6.56, 18.73], [2.72, 9.12, 20.03], [2.72, 5.21, 21.35], [2.72, 7.78, 22.66], [2.72, 3.87, 23.97], [2.72, 6.43, 25.28], [2.73, 9.0, 26.6], [-0.19, 12.22, 2.75], [-0.18, 9.65, 4.08], [-0.18, 7.08, 5.38], [-0.18, 10.98, 6.69], [-0.18, 8.41, 8.0], [-0.18, 12.31, 9.32], [-0.18, 9.73, 10.62], [-0.28, 7.22, 11.91], [-0.24, 11.15, 13.14], [-0.0, 8.54, 14.66], [0.17, 11.18, 16.18], [0.2, 7.22, 17.38], [0.18, 9.79, 18.73], [0.18, 12.36, 20.03], [0.18, 8.45, 21.34], [0.18, 11.02, 22.66], [0.18, 7.1, 23.97], [0.18, 9.67, 25.28], [0.19, 12.24, 26.6], [-1.03, 3.8, 2.08], [1.52, 4.47, 3.42], [-1.02, 5.13, 4.73], [-1.02, 2.56, 6.04], [1.51, 3.22, 7.35], [-1.03, 3.88, 8.67], [-1.03, 1.31, 9.97], [1.51, 1.99, 11.3], [1.41, 3.6, 13.79], [-1.46, 3.37, 15.46], [1.03, 2.72, 16.72], [-1.52, 2.03, 18.07], [1.03, 1.36, 19.38], [1.03, 3.93, 20.69], [-1.52, 3.26, 22.0], [1.02, 2.59, 23.31], [1.02, 5.15, 24.62], [-1.52, 4.49, 25.93], [1.03, 3.8, 27.27], [-3.58, 7.03, 2.08], [-1.02, 7.71, 3.42], [-3.57, 8.37, 4.73], [-3.57, 5.79, 6.04], [-1.03, 6.46, 7.35], [-3.57, 7.12, 8.66], [-3.58, 4.53, 9.98], [-1.03, 5.23, 11.29], [-3.6, 5.91, 12.6], [-1.06, 6.52, 13.79], [-4.0, 6.64, 15.46], [-1.51, 5.95, 16.73], [-4.06, 5.26, 18.06], [-1.52, 4.6, 19.37], [-1.52, 7.16, 20.69], [-4.06, 6.49, 22.0], [-1.52, 5.82, 23.31], [-1.52, 8.39, 24.62], [-4.06, 7.72, 25.93], [-1.51, 7.04, 27.27], [1.51, 7.03, 2.08], [4.06, 7.71, 3.42], [1.52, 8.37, 4.73], [1.52, 5.79, 6.04], [4.06, 6.45, 7.34], [1.52, 7.12, 8.66], [1.54, 4.57, 10.0], [4.03, 5.21, 11.26], [3.92, 6.56, 13.84], [1.09, 6.57, 15.46], [3.58, 5.94, 16.76], [1.02, 5.26, 18.07], [3.57, 4.6, 19.38], [3.57, 7.16, 20.69], [1.03, 6.49, 22.0], [3.57, 5.82, 23.31], [3.57, 8.39, 24.62], [1.02, 7.72, 25.93], [3.57, 7.04, 27.27], [-1.03, 10.27, 2.08], [1.52, 10.95, 3.42], [-1.02, 11.6, 4.73], [-1.03, 9.03, 6.04], [1.52, 9.69, 7.35], [-1.03, 10.35, 8.66], [-1.04, 7.79, 9.97], [1.51, 8.35, 11.33], [-1.06, 9.13, 12.59], [1.46, 9.8, 13.83], [-1.47, 9.83, 15.48], [1.03, 9.17, 16.73], [-1.52, 8.5, 18.07], [1.03, 7.84, 19.37], [1.03, 10.4, 20.69], [-1.52, 9.73, 22.0], [1.02, 9.06, 23.31], [1.02, 11.63, 24.62], [-1.52, 10.96, 25.93], [1.03, 10.28, 27.27], [-1.05, 2.68, 12.62]], "top_of_the_easiest_route_A": [[0.0, 4.42, 0.0], [-0.19, 1.8, 1.52], [0.19, 1.8, 27.83], [-2.54, 7.65, 0.0], [-2.73, 5.04, 1.52], [-2.36, 5.04, 27.83], [2.54, 7.65, 0.0], [2.36, 5.04, 1.52], [2.73, 5.04, 27.83], [0.0, 10.89, 0.0], [-0.19, 8.28, 1.52], [0.19, 8.28, 27.83], [1.46, 3.14, 0.83], [-1.46, 3.14, 28.52], [-1.08, 6.38, 0.83], [-4.0, 6.38, 28.52], [4.0, 6.38, 0.83], [1.08, 6.38, 28.52], [1.46, 9.62, 0.83], [-1.46, 9.62, 28.52], [-0.16, 5.74, 2.74], [-0.14, 3.16, 4.07], [-0.13, 0.58, 5.37], [-0.11, 4.47, 6.68], [-0.1, 1.89, 7.98], [-0.08, 5.79, 9.28], [-0.08, 3.2, 10.57], [-0.08, 0.63, 11.9], [0.18, 4.36, 12.96], [0.19, 1.96, 14.58], [0.08, 4.83, 16.08], [0.06, 0.85, 17.42], [0.07, 3.37, 18.7], [0.09, 5.93, 20.05], [0.09, 2.01, 21.36], [0.11, 4.57, 22.67], [0.12, 0.65, 23.98], [0.14, 3.21, 25.29], [0.16, 5.77, 26.61], [-2.71, 8.98, 2.74], [-2.69, 6.4, 4.07], [-2.67, 3.82, 5.37], [-2.65, 7.71, 6.67], [-2.64, 5.13, 7.99], [-2.62, 9.03, 9.28], [-2.61, 6.44, 10.61], [-2.61, 3.88, 11.91], [-2.64, 7.86, 13.08], [-2.82, 5.22, 14.72], [-2.47, 8.01, 16.23], [-2.52, 4.07, 17.57], [-2.48, 6.61, 18.77], [-2.47, 9.17, 20.05], [-2.45, 5.25, 21.37], [-2.44, 7.81, 22.67], [-2.42, 3.89, 23.98], [-2.4, 6.45, 25.29], [-2.38, 9.01, 26.61], [2.38, 8.98, 2.74], [2.4, 6.4, 4.07], [2.42, 3.82, 5.37], [2.43, 7.71, 6.68], [2.45, 5.13, 7.98], [2.46, 9.03, 9.3], [2.47, 6.45, 10.6], [2.52, 3.85, 11.89], [2.48, 7.85, 13.18], [2.6, 5.35, 14.71], [2.54, 8.0, 16.25], [2.62, 4.03, 17.4], [2.62, 6.61, 18.74], [2.63, 9.16, 20.07], [2.64, 5.25, 21.36], [2.65, 7.81, 22.67], [2.67, 3.89, 23.98], [2.69, 6.45, 25.29], [2.71, 9.01, 26.61], [-0.16, 12.22, 2.74], [-0.14, 9.64, 4.07], [-0.12, 7.05, 5.37], [-0.11, 10.95, 6.68], [-0.09, 8.37, 7.99], [-0.08, 12.26, 9.3], [-0.07, 9.68, 10.62], [-0.03, 7.14, 11.84], [-0.06, 11.04, 13.16], [0.14, 8.7, 14.87], [0.06, 11.24, 16.28], [0.06, 7.27, 17.42], [0.06, 9.84, 18.78], [0.07, 12.41, 20.07], [0.09, 8.48, 21.37], [0.11, 11.05, 22.68], [0.12, 7.13, 23.98], [0.14, 9.69, 25.29], [0.16, 12.25, 26.61], [-1.02, 3.79, 2.08], [1.55, 4.46, 3.41], [-0.98, 5.11, 4.72], [-0.97, 2.53, 6.02], [1.59, 3.18, 7.33], [-0.94, 3.84, 8.64], [-0.93, 1.26, 9.95], [1.63, 1.91, 11.22], [-0.9, 2.58, 12.59], [-0.92, 5.32, 14.22], [0.89, 2.77, 16.65], [-1.65, 2.11, 18.07], [0.91, 1.42, 19.38], [0.94, 3.97, 20.7], [-1.59, 3.29, 22.02], [0.96, 2.62, 23.32], [0.98, 5.17, 24.63], [-1.55, 4.5, 25.94], [1.02, 3.81, 27.28], [-3.56, 7.03, 2.08], [-1.0, 7.7, 3.41], [-3.52, 8.35, 4.72], [-3.51, 5.76, 6.02], [-0.95, 6.42, 7.33], [-3.48, 7.07, 8.64], [-3.46, 4.5, 9.96], [-0.9, 5.16, 11.25], [-3.44, 5.84, 12.63], [-4.07, 6.61, 15.54], [-1.64, 5.92, 16.83], [-4.18, 5.32, 18.14], [-1.62, 4.64, 19.42], [-1.61, 7.21, 20.71], [-4.14, 6.53, 22.02], [-1.58, 5.85, 23.32], [-1.56, 8.41, 24.63], [-4.09, 7.74, 25.94], [-1.53, 7.05, 27.28], [1.52, 7.03, 2.08], [4.09, 7.7, 3.41], [1.56, 8.35, 4.72], [1.58, 5.77, 6.02], [4.14, 6.42, 7.33], [1.61, 7.08, 8.64], [1.63, 4.5, 9.94], [4.18, 5.14, 11.27], [1.63, 5.83, 12.6], [4.1, 6.49, 13.81], [1.03, 6.73, 15.47], [3.46, 6.01, 16.75], [0.91, 5.32, 18.04], [3.45, 4.65, 19.4], [3.48, 7.21, 20.7], [0.95, 6.53, 22.02], [3.51, 5.85, 23.32], [3.52, 8.41, 24.64], [0.99, 7.74, 25.94], [3.56, 7.05, 27.28], [-1.02, 10.26, 2.08], [1.55, 10.93, 3.41], [-0.98, 11.58, 4.72], [-0.96, 9.0, 6.03], [1.59, 9.66, 7.34], [-0.93, 10.31, 8.64], [-0.91, 7.73, 9.96], [1.63, 8.4, 11.27], [-0.91, 8.99, 12.62], [1.64, 9.71, 13.9], [-1.49, 9.87, 15.52], [0.96, 9.26, 16.84], [-1.65, 8.54, 18.09], [0.93, 7.88, 19.4], [0.93, 10.44, 20.72], [-1.6, 9.76, 22.02], [0.96, 9.09, 23.33], [0.98, 11.65, 24.64], [-1.55, 10.98, 25.94], [1.02, 10.29, 27.28], [1.6, 3.1, 13.75]]}, "notes_on_the_results": {"doubts": ["For W in place of Ta, with one Ta vacancy, in the perfect crystal: the final single point at its highest point in any direction is magnetic, which lowers it by 0.08 eV in r²SCAN, and it wasn't relaxed in that state."]}, "run_times": ["search for forms and paths on the learned potential PET-MAD (175 atoms): 1,772 s on 16 vCPUs (AMD EPYC).", "r²SCAN relaxations of forms, paths and saddles in the DFT code, 11 runs (175 atoms): 26 to 234 s each on one H100.", "force constants on the learned potential PET-MAD, from which DFT's optimiser starts, 10 runs (175 atoms): 40 to 219 s each on 8 vCPUs (AMD EPYC, Intel Xeon).", "search for forms and paths on the learned potential PET-MAD, 12 runs (127 to 175 atoms): 2 to 782 s each on 8 vCPUs (AMD EPYC, Intel Xeon).", "r²SCAN single point, with a search for lower electronic states, in the DFT code, 18 runs (127 to 175 atoms): 43 to 182 s each on one H100.", "PBEsol stresses of the perfect crystal, for its lattice, in the DFT code (2 atoms): 7 s on 16 vCPUs (AMD EPYC).", "PBEsol single point, with a search for lower electronic states, in the DFT code, 7 runs (127 to 175 atoms): 28 to 42 s each on one H100.", "RPBE stresses of the perfect crystal, for its lattice, in the DFT code (2 atoms): 10 s on 16 vCPUs (AMD EPYC).", "RPBE single point, with a search for lower electronic states, in the DFT code, 7 runs (127 to 175 atoms): 40 to 70 s each on one H100.", "r²SCAN single point, with a search for lower electronic states, in the DFT code, 2 runs (128 to 176 atoms): 491 to 1,154 s each on 16 vCPUs (AMD EPYC, Intel Xeon).", "PBEsol single point, with a search for lower electronic states, in the DFT code, 2 runs (128 to 176 atoms): 308 to 2,085 s each on 16 vCPUs (AMD EPYC, AMD EPYC 9755).", "RPBE single point, with a search for lower electronic states, in the DFT code, 2 runs (128 to 176 atoms): 261 to 969 s each on 16 vCPUs (AMD EPYC, Intel Xeon 6975P-C).", "r²SCAN relaxations of forms, paths and saddles in the DFT code, 16 runs (127 atoms): 484 to 2,084 s each on 8 vCPUs (AMD EPYC 9755)."]}